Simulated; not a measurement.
{"formula": "Ra3Y2O5Cl2", "space_group": "I4/mmm", "property": "band gap", "method": {"name": "HSE06, without phonons or spin–orbit coupling, but for the values that name the coupling", "program": "dft", "known_error": "In our tests on crystals other than halides to which it gave 4 to 6 eV, HSE06 missed 14 measured band gaps by 0.4 eV on average, nearly always too narrow, and 28 edges of absorption by as much, either way."}, "notes": ["The change that spin–orbit coupling makes to the gap is from HSE06 made self-consistent with it.", "Coordinates of k are in the reciprocal axes of the conventional cell.", "The remaining notes are on the crystal's structure and ground state.", "Nearly all the compounds of Ra from which the hull is built are copies of like elements' compounds, so a missing competing phase is likelier than usual."], "values": {"band_gap_eV": 5.18, "gap_type": "indirect", "valence_top_at": "zone-boundary point k = (0.5, 0.5, 0.5)", "conduction_bottom_at": "Γ", "least_direct_gap_eV": 5.25, "least_direct_gap_at": "Γ", "band_gap_with_spin_orbit_eV": 5.19, "gap_type_with_spin_orbit": "indirect, but nearly direct", "least_direct_gap_with_spin_orbit_eV": 5.21}, "structure": {"cell": {"a": 4.473, "c": 25.457}, "sites": [["Ra", "2a", 0, 0, 0], ["Ra", "4e", 0, 0, 0.1615], ["Y", "4e", 0, 0, 0.4163], ["O", "2b", 0, 0, 0.5], ["O", "8g", 0, 0.5, 0.0946], ["Cl", "4e", 0, 0, 0.2964]], "relaxed_in": "r²SCAN", "starting_structure": "a guess, made by putting other elements into another crystal's structure, with its cell estimated from like compounds, by learned potentials and a fit to DFT's volumes"}, "ground_state": {"method": "r²SCAN", "program": "dft", "energy_above_hull_meV_per_atom": 0, "band_gap_eV": 4.46, "band_gap_with_spin_orbit_eV": 4.45, "magnetic_order": "none"}, "run_times": {"this_property": ["HSE06 single point with band energies, 2 runs (12 atoms, 25 k-points): 15 s (bands at 2 k-points) and 29 s (bands at 4 k-points) on 16 vCPUs (Intel Xeon).", "HSE06+SOC single point with band energies (12 atoms, 25 k-points, bands at 2 k-points): 12 min on 32 vCPUs (Intel Xeon).", "Together these used 6.3 vCPU-hours."]}}